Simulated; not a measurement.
{"material": "amorphous Sb₁₈As₉S₇₃", "family": "chalcogenide glasses", "design": {"Ge": 0, "As": 9, "Sb": 18, "Si": 0, "Ga": 0, "chalcogens": {"S": 100}}, "nominal_atomic_percent": {"Sb": 18, "As": 9, "S": 73.0}, "method": "One small cell of this glass. Two learned potentials were used, both NEPs fitted to r²SCAN-D3. The second is the first, fitted further with 1,739 structures of Sb with S, Se or Te. The second quenched this cell from the melt, at the density of its own larger glasses. The first's quench, which is also among the runs, only gave the glass's own record its density. r²SCAN-D3 in the DFT code relaxed the atoms without spin, with the volume held, and HSE06 was run on the result. A gap lies between a cell's highest filled and lowest empty levels at Γ. The gap without tail states leaves about four orbitals per hundred atoms out of each band. The formation energy is from the elements' crystals, with no correction. The quench is many orders of magnitude faster than any real melt's, and the glass has no hydrogen or pores, so a deposited film may be denser or lighter. This composition may crystallise or unmix when it is really melted. The potentials' structures are approximate, which can leave the gaps a little too narrow, and the second's haven't been compared with measurements. No glass with Sb and without Ge was compared with measurements.", "check_against_measurements": "None of these values has been checked against measurements.", "atoms_in_the_cell": {"As": 8, "S": 59, "Sb": 14}, "shows_crystalline_order": false, "formation_energy_ev_per_atom": -0.066, "r2scan_gap_ev": null, "r2scan_gap_without_tail_states_ev": 1.782, "hse06_gap_ev": null, "hse06_gap_without_tail_states_ev": 2.301, "relaxation": {"converged": true, "largest_force_left_ev_per_angstrom": 0.059}, "structure_from_the_learned_potential": {"cubic_cell_side_angstrom": 13.013, "positions_angstrom": {"As": [[8.87, 6.223, 5.51], [11.757, 10.865, 8.249], [3.611, 5.902, 7.906], [11.039, 1.536, 6.009], [3.336, 0.246, 7.43], [3.29, 8.201, 1.554], [4.916, 5.078, 11.129], [0.274, 8.012, 1.224]], "S": [[2.828, 10.815, 9.398], [2.489, 5.199, 5.981], [3.793, 5.993, 1.215], [11.133, 7.464, 0.477], [4.404, 11.45, 12.578], [0.864, 6.258, 12.83], [11.887, 1.264, 8.161], [4.026, 4.768, 4.702], [6.881, 7.902, 2.653], [4.972, 11.733, 7.065], [4.975, 2.004, 2.221], [10.932, 7.02, 6.008], [0.655, 10.457, 3.106], [1.798, 4.278, 10.21], [5.521, 2.887, 11.446], [12.081, 11.567, 10.471], [3.402, 8.018, 3.779], [7.183, 9.168, 12.344], [6.614, 9.844, 5.307], [2.501, 10.977, 0.009], [11.668, 3.067, 9.091], [8.316, 0.365, 5.484], [3.748, 7.99, 11.159], [3.342, 1.166, 1.295], [9.797, 11.103, 12.705], [6.525, 2.476, 8.089], [0.087, 6.891, 3.167], [9.809, 9.74, 8.302], [1.529, 3.559, 2.543], [8.486, 2.183, 2.554], [5.78, 5.263, 5.596], [5.537, 6.001, 0.166], [6.649, 5.937, 8.415], [1.622, 12.15, 6.477], [11.681, 12.519, 5.263], [11.695, 10.195, 2.608], [9.908, 3.447, 12.421], [7.203, 11.913, 2.172], [3.838, 1.925, 10.739], [12.414, 0.739, 1.934], [8.89, 0.882, 10.461], [7.993, 10.915, 11.704], [3.759, 8.058, 7.321], [12.968, 8.928, 8.233], [9.113, 4.161, 6.471], [3.137, 3.082, 9.222], [1.556, 5.943, 9.024], [3.67, 11.39, 3.679], [2.06, 2.706, 0.772], [7.782, 7.449, 7.735], [8.631, 4.93, 12.98], [11.957, 6.231, 12.071], [8.748, 12.464, 7.223], [9.662, 5.545, 3.365], [3.704, 1.595, 5.619], [7.927, 9.028, 3.97], [6.955, 5.899, 10.453], [11.166, 10.09, 11.544], [12.764, 2.774, 5.189]], "Sb": [[7.068, 0.206, 8.896], [1.139, 8.532, 4.682], [7.07, 2.948, 5.757], [6.947, 1.057, 0.958], [4.732, 9.267, 9.283], [2.119, 0.186, 4.264], [10.627, 12.435, 3.039], [7.717, 4.546, 2.293], [10.883, 7.512, 8.404], [9.303, 3.206, 9.948], [12.108, 3.021, 2.807], [5.687, 9.855, 1.248], [1.755, 9.428, 11.131], [5.808, 12.156, 4.647]]}}, "structure_relaxed_by_dft": {"cubic_cell_side_angstrom": 13.013, "positions_angstrom": {"As": [[8.906, 6.058, 5.366], [11.89, 10.406, 8.216], [3.42, 5.628, 8.45], [11.072, 1.64, 5.658], [3.534, 0.028, 7.206], [3.229, 7.928, 2.076], [4.609, 5.431, 11.54], [0.714, 7.716, 1.443]], "S": [[2.73, 10.805, 9.293], [2.43, 4.554, 6.716], [4.134, 5.831, 1.938], [10.327, 7.045, 12.939], [4.645, 11.823, 12.258], [0.379, 5.77, 0.283], [11.682, 1.325, 7.858], [3.759, 4.725, 5.094], [7.479, 8.029, 2.176], [5.156, 11.425, 7.039], [5.347, 1.975, 2.309], [10.815, 6.827, 6.249], [0.744, 10.425, 3.007], [1.607, 3.869, 10.764], [5.71, 3.476, 10.99], [12.223, 11.641, 10.207], [3.133, 7.991, 4.31], [7.364, 9.59, 11.904], [6.847, 9.504, 5.065], [2.686, 11.701, 12.839], [11.616, 3.156, 8.715], [7.907, 0.421, 5.238], [3.582, 8.376, 11.6], [3.524, 1.29, 1.6], [9.906, 11.608, 12.572], [6.034, 2.274, 7.836], [12.839, 7.015, 3.369], [9.702, 9.867, 8.375], [1.708, 3.824, 2.494], [8.704, 2.151, 1.969], [5.537, 5.275, 5.889], [5.577, 6.084, 0.515], [6.912, 5.879, 8.844], [1.739, 11.987, 6.354], [11.674, 12.511, 5.159], [11.768, 10.305, 2.442], [10.268, 3.745, 12.124], [7.28, 11.824, 1.891], [4.207, 2.042, 11.127], [12.663, 0.715, 1.728], [8.907, 1.15, 10.181], [8.175, 11.396, 11.463], [3.317, 7.75, 7.782], [12.626, 8.383, 8.733], [8.839, 4.087, 6.561], [2.697, 2.347, 9.796], [1.293, 5.329, 9.367], [3.744, 11.279, 3.245], [2.527, 2.916, 0.855], [7.524, 7.53, 7.848], [9.004, 5.17, 12.734], [11.974, 6.568, 11.968], [8.589, 12.638, 6.939], [9.971, 5.171, 3.468], [4.125, 1.071, 5.243], [8.27, 9.023, 3.721], [6.306, 6.707, 10.686], [11.398, 10.522, 11.719], [12.95, 2.708, 4.99]], "Sb": [[7.028, 0.272, 8.784], [0.86, 8.647, 4.86], [6.796, 3.076, 5.622], [6.906, 0.948, 0.675], [4.576, 9.144, 9.456], [2.112, 12.956, 4.107], [10.807, 12.531, 2.869], [8.006, 4.507, 2.222], [10.142, 7.476, 8.579], [9.31, 3.465, 9.724], [12.364, 3.007, 2.615], [5.777, 10.134, 0.775], [1.698, 9.971, 11.319], [5.745, 11.805, 4.619]]}}, "notes_on_the_results": {"why_null": "Values of r2scan_gap_ev and hse06_gap_ev that aren't known to be sound are left out."}, "run_times": ["the first learned potential's quench at 0.5 K/ps in LAMMPS, 4 melts to a run, 4 runs (400 atoms): 5,301 to 6,428 s each on 4 vCPUs (AMD EPYC).", "the second learned potential's quench at 0.5 K/ps in LAMMPS, 16 melts to a run: 8,603 s on 16 vCPUs (AMD EPYC).", "the second learned potential's quench of small cells in LAMMPS, 6 cells to a run: 139 s on 8 vCPUs (AMD EPYC).", "r²SCAN-D3 relaxation of the atoms in the DFT code, 6 cells to a run: 548 s on 16 vCPUs (Intel Xeon).", "HSE06 single point, 6 cells to a run: 237 s on 16 vCPUs (Intel Xeon).", "r²SCAN-D3 single point, 6 cells to a run: 95 s on 16 vCPUs (AMD EPYC)."]}